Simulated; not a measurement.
{"series": "Selective deposition: RuO₄ [ruthenium tetroxide] on a layer of CF₃COOH [trifluoroacetic acid] on each surface", "what_changes": "the surface", "about": "These values are gathered from the members' own records, and the series may have further members that aren't given here. A pair of members is compared in the methods that have both. The methods disagree on it if two put it in opposite orders, each by more than any stated margin, and it's otherwise too close to tell if one is within that margin. Signs are counted likewise. A percentage is null where the mean size is within the margin. Agreement between methods doesn't show that they're right.", "quantities": [{"quantity": "the whole precursor's adsorption energy on the full layer, in eV", "methods_and_checks": ["Plane-wave PAW DFT on slabs in the DFT code. Learned potentials proposed the structures, r²SCAN+rVV10 converged them, and any other method is a single point on those. Energies have no zero-point terms. Each member has the fastest of its searched reactions, by transition-state theory at 250 °C and 10 Pa, so the sort can change along the series. A product can fall back until its by-product leaves, or until a further step uses it up, which is assumed to take a second. An H atom that splits off an arriving molecule on a metal is assumed not to return. The layer is one packing in a small periodic cell, on an ideal slab, and a missing molecule repeats in every cell. A real layer has a range of gaps, and boundaries and dirt, and can spread aside to make room. A co-reactant can also change it, as by hydrolysing a silane's remaining ligands. So these numbers don't say whether a real film grows. No barrier in a layer has been checked against a measurement. Forty cases on layers were searched again, from another seed and with twice the effort. In r²SCAN+rVV10, 76 bound states moved by 0.06 eV on average (5% of the binding), and three were lower by 0.2 to 0.9 eV. 126 reactions' tops moved by 0.15 eV (13% of their mean distance from the gas's level): 12 were lower by 0.2 to 1.3 eV, and 14 higher by 0.2 to 1.0. So the fastest rate at 250 °C moved over a hundredfold on 17 of 75 faces. Both searches share their potentials and their rules for sites, and can miss the same path. These are calculated steps on ideal slabs, and no forecast of whether or where a film grows, even where the methods agree. A rule that we built on such steps called 22 of 50 published cases of selective deposition rightly (44%), where always saying “no selectivity” gets 25."], "members": [{"member": "amorphous SiO₂ with 4.1 OH per nm²", "r²SCAN+rVV10": -0.47, "rev-vdW-DF2": -0.32, "optB88-vdW": -0.49, "HSE06-D3(BJ)": -0.39}, {"member": "bare Cu(111)", "note": "It binds more strongly beyond a barrier to its entry.", "r²SCAN+rVV10": -0.27, "rev-vdW-DF2": -0.2, "optB88-vdW": -0.34}, {"member": "bare Ru(0001)", "note": "It binds more strongly beyond a barrier to its entry.", "r²SCAN+rVV10": -0.3, "rev-vdW-DF2": -0.19, "optB88-vdW": -0.33}, {"member": "bare TiN(100)", "r²SCAN+rVV10": -0.29, "rev-vdW-DF2": -0.18, "optB88-vdW": -0.31}]}, {"quantity": "the energy of the fastest reaction's top on the full layer, from the reactants, in eV"}, {"quantity": "the whole precursor's adsorption energy on the layer with one molecule missing, in eV", "methods_and_checks": ["Plane-wave PAW DFT on slabs in the DFT code. Learned potentials proposed the structures, r²SCAN+rVV10 converged them, and any other method is a single point on those. Energies have no zero-point terms. Each member has the fastest of its searched reactions, by transition-state theory at 250 °C and 10 Pa, so the sort can change along the series. A product can fall back until its by-product leaves, or until a further step uses it up, which is assumed to take a second. An H atom that splits off an arriving molecule on a metal is assumed not to return. The layer is one packing in a small periodic cell, on an ideal slab, and a missing molecule repeats in every cell. A real layer has a range of gaps, and boundaries and dirt, and can spread aside to make room. A co-reactant can also change it, as by hydrolysing a silane's remaining ligands. So these numbers don't say whether a real film grows. No barrier in a layer has been checked against a measurement. Forty cases on layers were searched again, from another seed and with twice the effort. In r²SCAN+rVV10, 76 bound states moved by 0.06 eV on average (5% of the binding), and three were lower by 0.2 to 0.9 eV. 126 reactions' tops moved by 0.15 eV (13% of their mean distance from the gas's level): 12 were lower by 0.2 to 1.3 eV, and 14 higher by 0.2 to 1.0. So the fastest rate at 250 °C moved over a hundredfold on 17 of 75 faces. Both searches share their potentials and their rules for sites, and can miss the same path. These are calculated steps on ideal slabs, and no forecast of whether or where a film grows, even where the methods agree. A rule that we built on such steps called 22 of 50 published cases of selective deposition rightly (44%), where always saying “no selectivity” gets 25."], "members": [{"member": "amorphous SiO₂ with 4.1 OH per nm²", "r²SCAN+rVV10": -0.53, "rev-vdW-DF2": -0.38, "optB88-vdW": -0.53, "HSE06-D3(BJ)": -0.51, "ωB97M-V": -0.48}, {"member": "bare Cu(111)", "r²SCAN+rVV10": -3.52, "rev-vdW-DF2": -2.4, "optB88-vdW": -2.61}, {"member": "bare Ru(0001)", "note": "It binds more strongly beyond a barrier to its entry.", "r²SCAN+rVV10": -0.32, "rev-vdW-DF2": -0.18, "optB88-vdW": -0.31}, {"member": "bare TiN(100)", "r²SCAN+rVV10": -4.3, "rev-vdW-DF2": -3.34, "optB88-vdW": -3.78}]}, {"quantity": "the energy of the fastest reaction's top on the layer with one molecule missing, from the reactants, in eV"}]}